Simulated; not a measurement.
{"material": "C2/m MgMoO₄(010) on Cmcm Al₂TiO₅(010)", "family": "junctions of semiconductors and insulators", "design": {"substrate": "Al2TiO5", "film": "MgMoO4", "fit": 1}, "method": "One abrupt interface between two stoichiometric slabs in vacuum, at 0 K, with the film strained to the substrate. Indices are on the axes of each space group's standard setting. Each crystal was relaxed beforehand in r²SCAN+rVV10 in VASP. The learned potential PET-MAD ranked its faces and endings, and with D3 chose the arrangement, and but for magnetic metals and some other magnets set the film's thinning and inner displacements and each slab's far face, which DFT holds as they are. r²SCAN+rVV10 in our DFT code (PAW, 480 eV, dipole correction) relaxed up to 6 Å on each side of the interface, and the same atoms of each slab alone, for up to three pairs of endings. The values are those of the pair with the highest work of separation less the cost of its two cuts, which is the potential's less what the bare slabs gain in DFT. Band edges are those of the unstrained bulk crystals in HSE06, plus any spin–orbit shift from r²SCAN in VASP, lined up by the atoms' potentials in each slab's middle, and followed to the interface along any field there.", "check_against_measurements": {"summary": "The valence offsets were compared with published measurements on 103 pairs, whatever face was measured, and the conduction offsets on 40, many of them derived from measured gaps. They were 0.91 and 0.93 eV off (root mean square). Half of the valence offsets were within 0.38 eV, but 19 missed by over 1 eV, and the worst by 3.9 eV. Sorted afterwards, those with a face that is said to be made neutral by a partly filled plane, or with a warning of a field, did no better than predicting no change, and those with a gap of over 6 eV were about 1.2 eV off. The work and the dipole are unchecked. About a fifth of the library was added after this comparison: most of its magnets, ordered alloys and semimetals, every crystal of over 24 atoms, and those with Pr, Nd or a noble gas.", "properties": {"valence offset": {"bar": "missed, with a mean error in a change of 0.92 eV, against a bar of 0.35 and 1.76 for predicting no change", "least_change_taken_as_resolved": "0.95 eV"}, "conduction offset": {"bar": "missed, with a mean error in a change of 0.70 eV, against a bar of 0.35 and 1.42 for predicting no change", "least_change_taken_as_resolved": "0.95 eV"}}}, "known_limit": "Our DFT code often warns that a k-mesh, which is shifted off Γ, lacks the crystal's symmetry. For 107 bulk crystals with that warning, the HSE06 gaps were within 0.1 eV of VASP's. Its effect on the slabs is untested.", "warnings": ["Nothing tests how far the two crystals would react in time, or whether this interface could be grown. Other faces, endings or oxygen contents can give very different values."], "caution": "Some of these results are doubtful; see the notes after them.", "substrate": {"formula": "Al2TiO5", "space_group": "Cmcm", "lattice_lengths_A": [3.59, 9.327, 9.641], "face": "(010)", "cells_in_the_ending": 1, "outer_planes_before_relaxing": "O₂, Al₂ at 0.9 Å, TiO₂ at 1.3 Å, O₂ at 1.9 Å", "on_the_relaxed_bare_face": "each element's outermost atom lies at a depth of 0.0 Å for O, 1.0 Å for Ti and 1.1 Å for Al", "hse06_gap_eV": 4.72, "r2scan_rvv10_gap_without_spin_orbit_coupling_eV": 3.43, "spin_orbit_coupling_included": false, "bare_ionisation_energy_eV": 9.01, "bare_electron_affinity_eV": 4.29}, "film": {"formula": "MgMoO4", "space_group": "C2/m", "lattice_lengths_A": [10.24, 9.211, 7.018], "face": "(010)", "cells_in_the_ending": 1, "outer_planes_before_relaxing": "MgO₂, Mo at 0.9 Å, O₄ at 1.8 Å (the cut goes through a plane of MgO₆, and leaves it partly filled, with MgO₂)", "on_the_relaxed_bare_face": "each element's outermost atom lies at a depth of 0.0 Å for O, 0.5 Å for Mg and 0.9 Å for Mo", "note": "The lattice lengths are the unstrained crystal's, and the bare levels the strained film's.", "hse06_gap_eV": 5.12, "r2scan_rvv10_gap_without_spin_orbit_coupling_eV": 4.03, "spin_orbit_coupling_included": true, "bare_ionisation_energy_eV": 7.91, "bare_electron_affinity_eV": 2.79}, "fit": "1 cell of MgMoO₄(010) on 2 of Al₂TiO₅(010), with [001] along [100], in 69.2 Å² and 224 atoms; the film is strained by +3.5% and −2.5% in the plane and −0.2% along its normal", "values": {"valence_offset_eV": 0.46, "conduction_offset_eV": 0.85, "work_of_separation_J_per_m2": 0.8, "shortest_distance_across_A": 1.95, "interface_dipole_eV": -0.65, "alignment": "staggered (type II), with the lower conduction edge in Al₂TiO₅ and the higher valence edge in MgMoO₄"}, "standard_errors": {}, "definitions": {"valence_offset_eV": "The film's valence edge less the substrate's.", "conduction_offset_eV": "The film's conduction edge less the substrate's.", "work_of_separation_J_per_m2": "The energy to part the interface into two relaxed slabs, with the film still strained.", "shortest_distance_across_A": "The shortest distance between an atom of the substrate and one of the film.", "interface_dipole_eV": "How far joining raises the film's levels against the substrate's, from where a common vacuum level puts them."}, "search": ["the learned potential PET-MAD, with D3's dispersion, relaxed 32 placings, and has a work of separation of 0.83 J/m² for this one", "Al₂TiO₅ ends, before relaxing and in one cell of its face, in O₂, Al₂ at 0.9 Å, TiO₂ at 1.3 Å, O₂ at 1.9 Å", "MgMoO₄ ends, before relaxing and in one cell of its face, in MgO₂, Mo at 0.9 Å, O₄ at 1.8 Å (the cut goes through a plane of MgO₆, and leaves it partly filled, with MgO₂)"], "other_endings": [], "bonding": "shortest distance across 1.95 Å (O–Al, the film's atom first); contacts within 1.17 times their covalent radii and 0.7 Å of both atoms' shortest: O–Al 2.9 per nm² at 1.95–1.97 Å, Mg–O 2.9 per nm² at 2.15–2.31 Å", "structure": {"cell_A": [[-7.18, 0.0, 0.0], [-3.59, -9.641, 0.0], [0.0, 0.0, 51.84]], "symbols": "O O Al Al Ti O O O O O O Ti Al Al O O O O Al Al Ti O O O O O O Ti Al Al O O O O Al Al Ti O O O O O O Ti Al Al O O O O Al Al Ti O O O O O O Ti Al Al O O O O Al Al Ti O O O O O O Ti Al Al O O O O Al Al Ti O O O O O O Ti Al Al O O O O Al Al Ti O O O O O O Ti Al Al O O O O Al Al Ti O O O O O O Ti Al Al O O O O Mg Mo O O O O Mg Mg Mo Mo O O O O O O O O O O Mg Mo Mo Mg O O O O O O Mg Mg Mo Mo O O O O O O O O O O Mg Mo Mo Mg O O O O O O Mg Mg Mo Mo O O O O O O O O O O Mg Mo Mo Mg O O O O O O Mg Mg Mo Mo O O O O O O O O Mo Mg O O", "substrate_atoms": 128, "positions_from_the_learned_potential_A": [[-3.59, -5.79, 6.69], [-3.59, -8.67, 6.69], [-3.59, -0.43, 7.77], [-3.59, -4.38, 7.77], [-7.18, -7.23, 7.72], [-5.39, -4.12, 7.96], [-5.39, -0.69, 7.97], [-7.18, -2.41, 8.42], [-5.39, -7.23, 8.65], [-3.59, -5.44, 9.27], [-3.59, -9.02, 9.28], [-5.39, -2.41, 9.24], [-5.39, -8.99, 9.65], [-5.39, -5.47, 9.65], [-5.39, -3.71, 10.51], [-5.39, -1.11, 10.51], [-5.39, -5.96, 11.38], [-5.39, -8.5, 11.38], [-5.39, -0.54, 12.26], [-5.39, -4.28, 12.26], [-5.39, -7.23, 12.67], [-7.18, -4.18, 12.69], [-7.18, -0.64, 12.69], [-5.39, -2.41, 13.13], [-7.18, -7.23, 13.42], [-5.39, -5.46, 13.86], [-5.39, -9.0, 13.86], [-7.18, -2.41, 13.88], [-7.18, -9.1, 14.3], [-7.18, -5.36, 14.3], [-7.18, -3.69, 15.2], [-7.18, -1.13, 15.2], [-3.59, -5.95, 16.03], [-3.59, -8.51, 16.03], [-3.59, -0.54, 16.92], [-3.59, -4.28, 16.92], [-7.18, -7.23, 17.34], [-5.39, -4.18, 17.36], [-5.39, -0.64, 17.36], [-7.18, -2.41, 17.8], [-5.39, -7.23, 18.09], [-3.59, -5.46, 18.53], [-3.59, -9.0, 18.53], [-5.39, -2.41, 18.55], [-5.39, -9.1, 18.96], [-5.39, -5.36, 18.96], [-5.39, -3.69, 19.81], [-5.39, -1.16, 19.88], [-5.38, -5.88, 20.75], [-5.38, -8.59, 20.75], [-5.38, -0.6, 21.64], [-5.39, -4.07, 21.51], [-5.38, -7.25, 21.94], [-7.11, -4.26, 22.03], [-7.24, -0.61, 22.06], [-5.38, -2.4, 22.56], [-3.58, -7.14, 22.56], [-5.39, -5.89, 23.71], [-5.38, -8.77, 23.55], [-7.17, -2.47, 23.53], [-7.19, -9.19, 23.62], [-7.15, -5.37, 23.51], [-7.16, -3.91, 24.56], [-7.14, -1.07, 24.61], [-7.18, -5.79, 6.69], [-7.18, -8.67, 6.69], [-7.18, -0.43, 7.77], [-7.18, -4.38, 7.77], [-3.59, -7.23, 7.72], [-1.8, -4.12, 7.96], [-1.8, -0.69, 7.97], [-3.59, -2.41, 8.42], [-8.98, -7.23, 8.65], [-7.18, -5.44, 9.27], [-7.18, -9.02, 9.28], [-1.8, -2.41, 9.24], [-8.98, -8.99, 9.65], [-8.98, -5.47, 9.65], [-1.8, -3.71, 10.51], [-1.8, -1.11, 10.51], [-8.98, -5.96, 11.38], [-8.98, -8.5, 11.38], [-1.8, -0.54, 12.26], [-1.8, -4.28, 12.26], [-8.98, -7.23, 12.67], [-3.59, -4.18, 12.69], [-3.59, -0.64, 12.69], [-1.8, -2.41, 13.13], [-3.59, -7.23, 13.42], [-8.98, -5.46, 13.86], [-8.98, -9.0, 13.86], [-3.59, -2.41, 13.88], [-3.59, -9.1, 14.3], [-3.59, -5.36, 14.3], [-3.59, -3.69, 15.2], [-3.59, -1.13, 15.2], [-7.18, -5.95, 16.03], [-7.18, -8.51, 16.03], [-7.18, -0.54, 16.92], [-7.18, -4.28, 16.92], [-3.59, -7.23, 17.34], [-1.8, -4.18, 17.36], [-1.8, -0.64, 17.36], [-3.59, -2.41, 17.8], [-8.98, -7.23, 18.09], [-7.18, -5.46, 18.53], [-7.18, -9.0, 18.53], [-1.8, -2.41, 18.55], [-8.98, -9.1, 18.96], [-8.98, -5.36, 18.96], [-1.79, -3.67, 19.87], [-1.8, -1.14, 19.83], [-8.98, -5.89, 20.7], [-8.98, -8.56, 20.68], [-1.79, -0.73, 21.56], [-1.8, -4.22, 21.62], [-8.98, -7.24, 21.9], [-3.66, -4.26, 22.03], [-3.52, -0.61, 22.06], [-1.79, -2.5, 22.59], [-7.19, -7.15, 22.55], [-8.98, -5.55, 23.32], [-8.97, -9.01, 23.19], [-3.6, -2.46, 23.53], [-3.58, -9.2, 23.63], [-3.62, -5.36, 23.51], [-3.61, -3.9, 24.56], [-3.63, -1.06, 24.6], [-1.52, -2.79, 45.15], [-5.56, -2.75, 45.15], [-3.54, -2.77, 44.61], [-7.13, -2.77, 44.27], [-3.72, -4.21, 43.34], [-3.37, -1.31, 43.35], [-7.13, -4.23, 43.28], [-7.13, -1.31, 43.28], [-10.66, -9.58, 41.8], [-7.2, -5.6, 41.8], [-3.42, -0.42, 41.85], [-3.66, -5.12, 41.85], [-5.54, -9.01, 41.8], [-5.13, -6.17, 41.8], [-8.61, -9.27, 41.8], [-9.25, -5.91, 41.81], [-7.46, -1.39, 40.55], [-6.8, -4.15, 40.55], [-3.32, -7.98, 40.49], [-7.35, -7.2, 40.5], [-3.34, -1.46, 40.47], [-3.75, -4.09, 40.46], [-5.34, -7.59, 40.28], [-8.92, -7.59, 39.67], [-7.13, -2.77, 39.55], [-3.54, -2.77, 38.96], [-5.66, -8.87, 38.75], [-5.01, -6.3, 38.75], [-5.59, -2.39, 38.72], [-1.49, -3.16, 38.72], [-8.66, -9.0, 38.65], [-9.18, -6.19, 38.65], [-8.82, -4.7, 37.32], [-5.44, -0.85, 37.32], [-5.14, -5.34, 37.32], [-1.94, -0.2, 37.32], [-3.74, -4.13, 37.32], [-3.33, -1.42, 37.32], [-6.75, -4.63, 37.31], [-7.51, -0.91, 37.33], [-9.19, -6.19, 35.99], [-8.66, -8.99, 35.99], [-1.49, -3.15, 35.92], [-5.59, -2.39, 35.92], [-5.03, -6.3, 35.88], [-5.63, -8.89, 35.87], [-3.54, -2.77, 35.69], [-7.13, -2.77, 35.06], [-8.92, -7.59, 34.99], [-5.33, -7.59, 34.36], [-3.84, -4.06, 34.18], [-3.24, -1.47, 34.18], [-7.38, -7.21, 34.13], [-3.29, -7.98, 34.13], [-6.86, -4.18, 34.06], [-7.39, -1.37, 34.06], [-10.61, -9.52, 32.73], [-7.24, -5.67, 32.73], [-3.34, -0.52, 32.73], [-3.73, -5.02, 32.73], [-5.54, -8.95, 32.73], [-5.12, -6.24, 32.73], [-8.54, -9.45, 32.72], [-9.31, -5.73, 32.73], [-7.35, -1.4, 31.32], [-6.9, -4.16, 31.34], [-3.31, -7.96, 31.36], [-7.36, -7.19, 31.35], [-3.21, -1.5, 31.31], [-3.85, -4.06, 31.3], [-5.33, -7.59, 31.08], [-8.91, -7.64, 30.54], [-7.13, -2.79, 30.3], [-3.52, -2.77, 29.74], [-5.54, -8.93, 29.61], [-5.12, -6.28, 29.58], [-5.52, -2.45, 29.51], [-1.55, -3.17, 29.51], [-8.6, -9.1, 29.67], [-9.19, -6.35, 29.41], [-8.88, -4.75, 28.24], [-5.38, -0.85, 28.29], [-5.22, -5.25, 28.18], [-1.86, -0.26, 28.17], [-3.73, -4.22, 28.25], [-3.33, -1.32, 28.23], [-6.83, -4.5, 28.24], [-7.44, -1.06, 28.24], [-8.96, -6.09, 26.71], [-8.95, -8.92, 27.07], [-5.14, -6.19, 26.72], [-5.5, -8.89, 26.76], [-8.97, -7.63, 25.93], [-5.37, -7.5, 25.26], [-7.41, -7.78, 25.01], [-3.35, -7.83, 25.03]], "relaxed_positions_A": [[-3.59, -5.79, 6.69], [-3.59, -8.67, 6.69], [-3.59, -0.43, 7.77], [-3.59, -4.38, 7.77], [-7.18, -7.23, 7.72], [-5.39, -4.12, 7.96], [-5.39, -0.69, 7.97], [-7.18, -2.41, 8.42], [-5.39, -7.23, 8.65], [-3.59, -5.44, 9.27], [-3.59, -9.02, 9.28], [-5.39, -2.41, 9.24], [-5.39, -8.99, 9.65], [-5.39, -5.47, 9.65], [-5.39, -3.71, 10.51], [-5.39, -1.11, 10.51], [-5.39, -5.96, 11.38], [-5.39, -8.5, 11.38], [-5.39, -0.54, 12.26], [-5.39, -4.28, 12.26], [-5.39, -7.23, 12.67], [-7.18, -4.18, 12.69], [-7.18, -0.64, 12.69], [-5.39, -2.41, 13.13], [-7.18, -7.23, 13.42], [-5.39, -5.46, 13.86], [-5.39, -9.0, 13.86], [-7.18, -2.41, 13.88], [-7.18, -9.1, 14.3], [-7.18, -5.36, 14.3], [-7.18, -3.69, 15.2], [-7.18, -1.13, 15.2], [-3.59, -5.95, 16.03], [-3.59, -8.51, 16.03], [-3.59, -0.54, 16.92], [-3.59, -4.28, 16.92], [-7.18, -7.23, 17.34], [-5.39, -4.18, 17.36], [-5.39, -0.64, 17.36], [-7.18, -2.41, 17.8], [-5.39, -7.23, 18.09], [-3.59, -5.46, 18.53], [-3.59, -9.0, 18.53], [-5.39, -2.41, 18.55], [-5.39, -9.1, 18.96], [-5.39, -5.36, 18.96], [-5.39, -3.69, 19.82], [-5.38, -1.16, 19.88], [-5.38, -5.89, 20.75], [-5.38, -8.59, 20.74], [-5.38, -0.59, 21.65], [-5.39, -4.08, 21.52], [-5.38, -7.24, 21.94], [-7.11, -4.27, 22.03], [-7.25, -0.6, 22.07], [-5.39, -2.4, 22.55], [-3.57, -7.14, 22.56], [-5.39, -5.89, 23.69], [-5.38, -8.76, 23.55], [-7.18, -2.47, 23.54], [-7.19, -9.18, 23.64], [-7.15, -5.37, 23.52], [-7.16, -3.91, 24.57], [-7.15, -1.07, 24.61], [-7.18, -5.79, 6.69], [-7.18, -8.67, 6.69], [-7.18, -0.43, 7.77], [-7.18, -4.38, 7.77], [-3.59, -7.23, 7.72], [-1.8, -4.12, 7.96], [-1.8, -0.69, 7.97], [-3.59, -2.41, 8.42], [-8.98, -7.23, 8.65], [-7.18, -5.44, 9.27], [-7.18, -9.02, 9.28], [-1.8, -2.41, 9.24], [-8.98, -8.99, 9.65], [-8.98, -5.47, 9.65], [-1.8, -3.71, 10.51], [-1.8, -1.11, 10.51], [-8.98, -5.96, 11.38], [-8.98, -8.5, 11.38], [-1.8, -0.54, 12.26], [-1.8, -4.28, 12.26], [-8.98, -7.23, 12.67], [-3.59, -4.18, 12.69], [-3.59, -0.64, 12.69], [-1.8, -2.41, 13.13], [-3.59, -7.23, 13.42], [-8.98, -5.46, 13.86], [-8.98, -9.0, 13.86], [-3.59, -2.41, 13.88], [-3.59, -9.1, 14.3], [-3.59, -5.36, 14.3], [-3.59, -3.69, 15.2], [-3.59, -1.13, 15.2], [-7.18, -5.95, 16.03], [-7.18, -8.51, 16.03], [-7.18, -0.54, 16.92], [-7.18, -4.28, 16.92], [-3.59, -7.23, 17.34], [-1.8, -4.18, 17.36], [-1.8, -0.64, 17.36], [-3.59, -2.41, 17.8], [-8.98, -7.23, 18.09], [-7.18, -5.46, 18.53], [-7.18, -9.0, 18.53], [-1.8, -2.41, 18.55], [-8.98, -9.1, 18.96], [-8.98, -5.36, 18.96], [-1.8, -3.67, 19.88], [-1.79, -1.14, 19.84], [-8.98, -5.9, 20.69], [-8.98, -8.56, 20.67], [-1.79, -0.72, 21.56], [-1.8, -4.23, 21.63], [-8.98, -7.24, 21.91], [-3.66, -4.27, 22.03], [-3.52, -0.6, 22.06], [-1.79, -2.5, 22.58], [-7.2, -7.15, 22.55], [-8.98, -5.54, 23.3], [-8.97, -9.01, 23.18], [-3.6, -2.46, 23.54], [-3.58, -9.19, 23.64], [-3.62, -5.36, 23.52], [-3.62, -3.9, 24.56], [-3.62, -1.05, 24.61], [-1.52, -2.78, 45.17], [-5.57, -2.74, 45.17], [-3.54, -2.76, 44.63], [-7.14, -2.76, 44.29], [-3.72, -4.21, 43.37], [-3.38, -1.31, 43.38], [-7.14, -4.22, 43.3], [-7.13, -1.31, 43.3], [-10.66, -9.58, 41.82], [-7.2, -5.59, 41.83], [-3.43, -0.41, 41.88], [-3.67, -5.12, 41.88], [-5.54, -9.01, 41.82], [-5.14, -6.17, 41.82], [-8.61, -9.27, 41.82], [-9.25, -5.9, 41.83], [-7.47, -1.39, 40.57], [-6.81, -4.15, 40.57], [-3.33, -7.98, 40.51], [-7.35, -7.2, 40.52], [-3.34, -1.46, 40.49], [-3.75, -4.09, 40.48], [-5.34, -7.59, 40.31], [-8.93, -7.59, 39.69], [-7.14, -2.77, 39.58], [-3.54, -2.77, 38.98], [-5.67, -8.87, 38.77], [-5.02, -6.3, 38.78], [-5.59, -2.38, 38.75], [-1.5, -3.16, 38.75], [-8.67, -8.99, 38.68], [-9.19, -6.19, 38.68], [-8.82, -4.69, 37.35], [-5.45, -0.85, 37.35], [-5.15, -5.34, 37.35], [-1.94, -0.19, 37.35], [-3.75, -4.12, 37.35], [-3.33, -1.41, 37.34], [-6.75, -4.63, 37.34], [-7.52, -0.91, 37.35], [-9.19, -6.19, 36.01], [-8.67, -8.99, 36.01], [-1.49, -3.15, 35.94], [-5.6, -2.38, 35.95], [-5.04, -6.3, 35.9], [-5.64, -8.88, 35.9], [-3.54, -2.77, 35.71], [-7.13, -2.77, 35.08], [-8.93, -7.59, 35.01], [-5.34, -7.59, 34.39], [-3.84, -4.06, 34.2], [-3.25, -1.47, 34.2], [-7.39, -7.21, 34.15], [-3.29, -7.98, 34.15], [-6.87, -4.17, 34.08], [-7.4, -1.37, 34.08], [-10.62, -9.51, 32.75], [-7.24, -5.67, 32.75], [-3.35, -0.52, 32.75], [-3.74, -5.01, 32.75], [-5.54, -8.95, 32.75], [-5.13, -6.23, 32.75], [-8.55, -9.45, 32.74], [-9.31, -5.73, 32.76], [-7.36, -1.4, 31.34], [-6.9, -4.16, 31.36], [-3.31, -7.96, 31.37], [-7.36, -7.18, 31.37], [-3.2, -1.49, 31.33], [-3.88, -4.06, 31.32], [-5.34, -7.59, 31.1], [-8.91, -7.64, 30.56], [-7.13, -2.78, 30.32], [-3.53, -2.77, 29.78], [-5.55, -8.93, 29.62], [-5.12, -6.28, 29.59], [-5.52, -2.45, 29.53], [-1.56, -3.17, 29.54], [-8.58, -9.11, 29.71], [-9.2, -6.37, 29.41], [-8.88, -4.76, 28.28], [-5.39, -0.85, 28.33], [-5.21, -5.25, 28.2], [-1.86, -0.27, 28.2], [-3.73, -4.22, 28.28], [-3.33, -1.33, 28.26], [-6.83, -4.5, 28.24], [-7.44, -1.07, 28.27], [-8.96, -6.07, 26.7], [-8.96, -8.89, 27.1], [-5.11, -6.19, 26.72], [-5.52, -8.91, 26.77], [-8.97, -7.62, 25.95], [-5.38, -7.52, 25.31], [-7.42, -7.78, 25.01], [-3.34, -7.83, 25.02]], "largest_force_eV_per_A": 0.066}, "notes_on_the_results": {"warnings": ["MgMoO₄'s bare levels, and so the dipole, are those of its partly filled plane, and may be far from a real surface's. So may the line-up, where the crystals hardly bond."]}, "run_times": ["structure search with the learned potential PET-MAD and D3 (224 atoms): 1,097 s on 16 vCPUs (Intel Xeon).", "r²SCAN+rVV10 potentials and edges of a bulk crystal in our DFT code, 2 runs (16 to 24 atoms): 7 to 17 s each on 16 vCPUs (AMD EPYC, Intel Xeon).", "HSE06 band edges of a bulk crystal in our DFT code (16 atoms): 11 s on 16 vCPUs (AMD EPYC).", "HSE06 band edges of a bulk crystal in our DFT code (24 atoms): 19 s on 60 vCPUs (AMD EPYC).", "r²SCAN+rVV10 relaxation of a slab in our DFT code, 3 runs (96 to 224 atoms): 79 to 1,061 s each on 16 vCPUs (AMD EPYC, Intel Xeon).", "r²SCAN+rVV10 single point of a slab in our DFT code, 3 runs (96 to 224 atoms): 39 to 332 s each on 16 vCPUs (AMD EPYC, Intel Xeon)."]}